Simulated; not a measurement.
{"formula": "Cu11Al9", "space_group": "C2/m", "property": "plasma frequency and Fermi velocity", "method": {"name": "r²SCAN", "program": "The DFT code and BoltzTraP2 26.3.1", "known_error": "In our tests on 28 metals, its plasma frequencies missed the measured ones by 13% in the median and were mostly too high, most of all in the magnets Fe and FeSn, at 1.7 and 2.6 times the measured."}, "notes": ["BoltzTraP2 interpolated the bands from 1675 irreducible k-points. The sums over the Fermi surface are at 300 K, without spin–orbit coupling. The plasma frequency is Drude's, unscreened. All electrons are taken to have one mean free path λ, which isn't calculated. Correlations that make electrons heavier are left out."], "structure": {"cell": {"a": 11.956, "b": 4.051, "c": 11.927, "beta": 110.52}, "sites": [["Cu", "2a", 0, 0, 0], ["Cu", "4i", 0.0276, 0, 0.6363], ["Cu", "4i", 0.1134, 0, 0.8701], ["Cu", "4i", 0.2506, 0, 0.7495], ["Cu", "4i", 0.3892, 0, 0.6323], ["Cu", "4i", 0.4753, 0, 0.8652], ["Al", "2d", 0, 0.5, 0.5], ["Al", "4i", 0.124, 0, 0.2415], ["Al", "4i", 0.1755, 0, 0.5184], ["Al", "4i", 0.329, 0, 0.9789], ["Al", "4i", 0.3685, 0, 0.2453]], "relaxed_in": "r²SCAN", "starting_structure": "a guess, made by putting other elements into another crystal's structure, and relaxing or resizing it with learned potentials"}, "values": {"plasma_frequency_eV": 6.3, "rms_fermi_velocity_1e5_m_per_s": 9.75, "resistivity_times_mean_free_path_1e-16_ohm_m2": 12.5, "lowest_plasma_frequency_eV": 5.45, "highest_plasma_frequency_eV": 7.15, "resistivity_times_mean_free_path_along_best_axis_1e-16_ohm_m2": 9.79, "resistivity_times_mean_free_path_along_worst_axis_1e-16_ohm_m2": 16.3}, "ground_state": {"method": "r²SCAN", "program": "dft", "energy_above_hull_meV_per_atom": 6, "magnetic_order": "none"}, "notes_on_the_results": {"notes": ["The plasma frequency is 7.15 eV along b, 6.19 along [101] and 5.45 along [10−1], with a root mean square of 6.30. On their own k-mesh, these sums have 0.22 states per eV and atom at the Fermi level.", "The resistivity times λ is 9.79 × 10⁻¹⁶ Ω m² along b, 13.0 at 3° from [101] and 16.3 at 3° from [10−1], with a harmonic mean of 12.5."]}, "run_times": {"this_property": ["r²SCAN single point with band energies, 9 runs (20 atoms, 180 k-points): from 18 s (bands at 82 k-points) to 72 s (bands at 320 k-points) on 16 vCPUs, summing to 7.6 min.", "BoltzTraP2, band interpolation and Boltzmann transport, 4 runs (20 atoms, 8 bands): from 13 s (238 irreducible k-points) to 19 s (1,675 irreducible k-points) on 4 vCPUs (Intel Xeon), summing to 64 s.", "Together these used 2.1 vCPU-hours."]}}